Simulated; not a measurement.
{"material": "Pm-3m Ti₃AlC(100) on P6₃/mmc MoTe₂(0001)", "family": "metals on semiconductors and insulators", "design": {"substrate": "MoTe2", "film": "Ti3AlC", "fit": 1}, "method": "One abrupt interface between two stoichiometric slabs in vacuum, at 0 K, with the film strained to the substrate. Indices are on the axes of each space group's standard setting. Each crystal was relaxed beforehand in r²SCAN+rVV10 in VASP. The learned potential PET-MAD ranked its faces and endings, and with D3 chose the arrangement, and but for magnetic metals and some other magnets set the film's thinning and inner displacements and each slab's far face, which DFT holds as they are. r²SCAN+rVV10 in our DFT code (PAW, 480 eV, dipole correction) relaxed up to 6 Å on each side of the interface, and the same atoms of each slab alone, for up to three pairs of endings. The values are those of the pair with the highest work of separation less the cost of its two cuts, which is the potential's less what the bare slabs gain in DFT. Band edges are those of the unstrained bulk crystals in HSE06, plus any spin–orbit shift from r²SCAN in VASP, lined up by the atoms' potentials in each slab's middle, and followed to the interface along any field there.", "check_against_measurements": {"summary": "The barriers were compared with published measurements on 249 pairs, whatever face was measured and with a pair's two barriers related by its measured gap, and were 0.45 eV off for electrons and 0.53 for holes (root mean square), with the largest misses on wide gaps. Their differences between two substrates under one metal beat predicting none, though for electrons only narrowly without the gaps of over 5 eV, but those between two metals on one substrate didn't: they were 0.44 eV off against 0.38, though 70% of those measured at 0.2 eV or more had the right sign. The works were compared with those of 62 pairs, mostly from liquid drops on ceramics or glass and then raised by 28% (the median by which the solid metals' calculated surface energies exceed their liquids' measured surface tensions), and were 0.76 J/m² too high on average, most of all on nitrides, SiC and diamond, and their differences were worse than predicting none (1.04 against 0.54 J/m²). The dipole is unchecked. Where two metals' barriers were calculated to differ by 0.65 eV or more, the measured difference was typically a third of that, so a ranking of metals is the calculation's, and may not hold in real contacts. The 25 electron barriers that were calculated at 0.6 eV or less, with 1.5 eV or more for holes, were 0.5 eV too low on average. About a fifth of the library was added after this comparison: most of its magnets, ordered alloys and semimetals, every crystal of over 24 atoms, and those with Pr, Nd or a noble gas. Eleven electron barriers with those metals, seven of them Cr's, were then 0.77 eV off, or 0.43 without Cr on BN, which was 2.2 eV too low. Three more were stopped unfinished.", "properties": {"electron barrier": {"bar": "missed, with an error in a change of substrate of 0.63 eV, against a bar of 0.40 and 1.31 for predicting no change", "least_change_taken_as_resolved": "0.65 eV"}, "hole barrier": {"bar": "missed, with an error in a change of substrate of 0.80 eV, against a bar of 0.40 and 1.71 for predicting no change", "least_change_taken_as_resolved": "0.8 eV"}}, "failed": {"a barrier's change between two metals on one substrate": "an error of 0.44 eV, against a bar of 0.40 and 0.38 for predicting no change", "work of separation": "an error in a change of 1.04 J/m², against a bar of 0.45 and 0.54 for predicting no change"}}, "known_limit": "Against measurements of liquid metals on crystals with a gap, this method's works of separation did worse than predicting no change. They are those of ideal, clean faces, and can be many times the measured ones, above all on diamond, SiC and nitrides.", "warnings": ["Nothing tests how far the two crystals would react in time, or whether this interface could be grown. Other faces, endings or oxygen contents can give very different values."], "substrate": {"formula": "MoTe2", "space_group": "P6_3/mmc", "lattice_lengths_A": [3.546, 3.546, 14.239], "face": "(0001)", "cells_in_the_ending": 1, "outer_planes_before_relaxing": "Te, Mo at 1.8 Å", "on_the_relaxed_bare_face": "each element's outermost atom lies at a depth of 0.0 Å for Te and 1.8 Å for Mo", "hse06_gap_eV": 1.21, "r2scan_rvv10_gap_without_spin_orbit_coupling_eV": 0.9, "spin_orbit_coupling_included": true, "bare_ionisation_energy_eV": 5.14, "bare_electron_affinity_eV": 3.93}, "film": {"formula": "Ti3AlC", "space_group": "Pm-3m", "lattice_lengths_A": [4.163, 4.163, 4.163], "face": "(100)", "cells_in_the_ending": 1, "outer_planes_before_relaxing": "TiAl, Ti₂C at 2.1 Å", "on_the_relaxed_bare_face": "each element's outermost atom lies at a depth of 0.0 Å for Ti, 0.1 Å for Al and 2.0 Å for C", "note": "The lattice lengths are the unstrained crystal's, and the bare levels the strained film's.", "bare_work_function_eV": 3.58}, "fit": "3 cells of Ti₃AlC(100) on 5 of MoTe₂(0001), with [011] along [1-100], in 54.4 Å² and 105 atoms; the film is strained by +4.3% and +0.4% in the plane and −1.2% along its normal", "values": {"electron_barrier_eV": 0.28, "hole_barrier_eV": 0.92, "work_of_separation_J_per_m2": 1.03, "shortest_distance_across_A": 2.81, "interface_dipole_eV": -0.63}, "standard_errors": {"work_of_separation_J_per_m2": 0.04, "interface_dipole_eV": 0.4}, "definitions": {"electron_barrier_eV": "The substrate's conduction edge less the Fermi level.", "hole_barrier_eV": "The Fermi level less the substrate's valence edge.", "work_of_separation_J_per_m2": "The energy to part the interface into two relaxed slabs, with the film still strained.", "shortest_distance_across_A": "The shortest distance between an atom of the substrate and one of the film.", "interface_dipole_eV": "How far joining raises the film's levels against the substrate's, from where a common vacuum level puts them.", "standard_errors": "Rough allowances for tied endings, a field in a slab, charge in r²SCAN's bands or a semimetal's gap on the k-mesh. They aren't statistical, and leave out the method's own error."}, "search": ["the learned potential PET-MAD, with D3's dispersion, relaxed 32 placings of 2 pairs of endings, and has a work of separation of 1.19 J/m² for this one", "MoTe₂ ends, before relaxing and in one cell of its face, in Te, Mo at 1.8 Å", "Ti₃AlC ends, before relaxing and in one cell of its face, in TiAl, Ti₂C at 2.1 Å"], "other_endings": ["in the same DFT with Ti₃AlC ending in Ti₂C, TiAl at 2.1 Å, which ranks 0.08 J/m² behind: electron barrier 0.29 eV, hole barrier 0.91 eV, dipole +0.17 eV and work of separation 0.95 J/m², with a bare work function of 4.39 eV for Ti₃AlC and Ti–Te nearest across (its joined cell's furthest atom, of Ti, moved 0.11 Å)", "another pair of endings ties with the first, in this ranking or in the potential's alone, so its values could have come first"], "bonding": "shortest distance across 2.81 Å (Ti–Te, the film's atom first); contacts within 1.17 times their covalent radii and 0.7 Å of both atoms' shortest: Ti–Te 7.3 per nm² at 2.81–3.19 Å, Al–Te 1.8 per nm² at 2.92 Å", "structure": {"cell_A": [[0.0, 6.142, 0.0], [-8.865, -3.071, 0.0], [0.0, 0.0, 51.2]], "symbols": "Te Mo Te Te Mo Te Te Mo Te Te Mo Te Te Mo Te Te Mo Te Te Mo Te Te Mo Te Te Mo Te Te Mo Te Te Mo Te Te Mo Te Te Mo Te Te Mo Te Te Mo Te Te Mo Te Te Mo Te Te Mo Te Te Mo Te Te Mo Te Ti Ti C Ti Al Ti Ti C Ti Al Ti Ti C Ti Al Ti Ti C Ti Al Ti Ti C Ti Al Ti Ti C Ti Al Ti Ti C Ti Al Ti Ti C Ti Al Ti Ti C Ti Al", "substrate_atoms": 60, "positions_from_the_learned_potential_A": [[-5.32, 1.02, 6.71], [-7.1, 2.05, 8.5], [-5.32, 1.02, 10.29], [-7.09, 2.05, 13.77], [-5.32, 1.02, 15.56], [-7.09, 2.05, 17.36], [-5.32, 1.02, 20.89], [-7.09, 2.05, 22.68], [-5.32, 1.02, 24.48], [-7.07, 2.05, 27.95], [-5.3, 1.07, 29.75], [-7.05, 2.09, 31.61], [-1.78, 1.02, 6.71], [-3.55, 2.05, 8.5], [-1.78, 1.02, 10.29], [-3.55, 2.05, 13.77], [-1.77, 1.02, 15.56], [-3.55, 2.05, 17.36], [-1.77, 1.02, 20.89], [-3.55, 2.05, 22.68], [-1.77, 1.02, 24.48], [-3.54, 2.06, 27.94], [-1.81, 1.07, 29.78], [-3.56, 2.09, 31.61], [-3.55, 4.09, 6.71], [-5.33, -1.02, 8.5], [-3.55, 4.09, 10.29], [-5.32, -1.02, 13.77], [-3.55, 4.09, 15.56], [-5.32, -1.02, 17.36], [-3.55, 4.09, 20.89], [-5.32, -1.02, 22.68], [-3.55, 4.09, 24.48], [-5.3, -1.01, 27.97], [-3.56, 4.07, 29.76], [-5.3, -1.0, 31.52], [-7.1, -2.05, 6.71], [-0.01, 2.05, 8.5], [-7.1, -2.05, 10.29], [0.0, 2.05, 13.77], [-7.09, -2.05, 15.56], [0.0, 2.05, 17.36], [-7.09, -2.05, 20.89], [0.0, 2.05, 22.68], [-7.09, -2.05, 24.48], [-8.86, -1.01, 28.0], [-7.06, -2.06, 29.76], [-8.85, -1.01, 31.52], [-0.0, 4.09, 6.71], [-1.78, 5.12, 8.5], [-0.01, 4.09, 10.29], [-1.77, 5.12, 13.77], [0.0, 4.09, 15.56], [-1.77, 5.12, 17.36], [0.0, 4.09, 20.89], [-1.77, 5.12, 22.68], [0.0, 4.09, 24.48], [-1.75, 5.13, 28.01], [-8.79, 1.05, 29.78], [-1.76, 5.13, 31.51], [-6.76, 3.36, 44.21], [-0.85, 0.3, 44.21], [-8.23, -1.24, 44.49], [-8.24, -1.24, 42.33], [-8.24, 1.83, 42.36], [-6.76, 3.37, 40.29], [-0.85, 0.29, 40.29], [-8.24, -1.24, 40.3], [-8.23, -1.24, 38.27], [-8.23, 1.83, 38.25], [-6.76, 3.36, 36.22], [-0.84, 0.29, 36.24], [-8.24, -1.24, 36.24], [-8.28, -1.24, 34.25], [-8.25, 1.82, 34.4], [-3.8, 0.29, 44.21], [-6.76, 0.3, 44.21], [-5.28, 1.83, 44.49], [-5.28, 1.83, 42.33], [-5.28, -1.24, 42.36], [-3.8, 0.3, 40.29], [-6.76, 0.29, 40.29], [-5.28, 1.83, 40.3], [-5.28, 1.83, 38.25], [-5.28, -1.24, 38.24], [-3.8, 0.3, 36.21], [-6.76, 0.29, 36.22], [-5.28, 1.83, 36.2], [-5.28, 1.81, 34.19], [-5.28, -1.25, 34.4], [-0.85, 3.36, 44.21], [-3.8, 3.37, 44.21], [-2.32, 4.9, 44.49], [-2.33, 4.9, 42.33], [-2.33, 1.83, 42.36], [-0.85, 3.37, 40.29], [-3.8, 3.36, 40.29], [-2.33, 4.9, 40.3], [-2.33, 4.9, 38.27], [-2.33, 1.83, 38.25], [-0.86, 3.36, 36.23], [-3.8, 3.36, 36.22], [-2.33, 4.9, 36.24], [-2.28, 4.91, 34.25], [-2.31, 1.82, 34.39]], "relaxed_positions_A": [[-5.32, 1.02, 6.71], [-7.1, 2.05, 8.5], [-5.32, 1.02, 10.29], [-7.09, 2.05, 13.77], [-5.32, 1.02, 15.56], [-7.09, 2.05, 17.36], [-5.32, 1.02, 20.89], [-7.09, 2.05, 22.68], [-5.32, 1.02, 24.48], [-7.08, 2.03, 27.91], [-5.3, 1.0, 29.69], [-7.04, 2.05, 31.55], [-1.78, 1.02, 6.71], [-3.55, 2.05, 8.5], [-1.78, 1.02, 10.29], [-3.55, 2.05, 13.77], [-1.77, 1.02, 15.56], [-3.55, 2.05, 17.36], [-1.77, 1.02, 20.89], [-3.55, 2.05, 22.68], [-1.77, 1.02, 24.48], [-3.54, 2.03, 27.91], [-1.81, 1.04, 29.75], [-3.58, 2.05, 31.56], [-3.55, 4.09, 6.71], [-5.33, -1.02, 8.5], [-3.55, 4.09, 10.29], [-5.32, -1.02, 13.77], [-3.55, 4.09, 15.56], [-5.32, -1.02, 17.36], [-3.55, 4.09, 20.89], [-5.32, -1.02, 22.68], [-3.55, 4.09, 24.48], [-5.31, -1.05, 27.9], [-3.58, 4.06, 29.71], [-5.31, -1.04, 31.49], [-7.1, -2.05, 6.71], [-0.01, 2.05, 8.5], [-7.1, -2.05, 10.29], [0.0, 2.05, 13.77], [-7.09, -2.05, 15.56], [0.0, 2.05, 17.36], [-7.09, -2.05, 20.89], [0.0, 2.05, 22.68], [-7.09, -2.05, 24.48], [-8.86, -1.04, 27.96], [-7.05, -2.08, 29.71], [-8.84, -1.03, 31.52], [-0.0, 4.09, 6.71], [-1.78, 5.12, 8.5], [-0.01, 4.09, 10.29], [-1.77, 5.12, 13.77], [0.0, 4.09, 15.56], [-1.77, 5.12, 17.36], [0.0, 4.09, 20.89], [-1.77, 5.12, 22.68], [0.0, 4.09, 24.48], [-1.75, 5.11, 27.97], [-8.8, 1.02, 29.75], [-1.77, 5.11, 31.51], [-6.76, 3.38, 44.31], [-0.85, 0.32, 44.31], [-8.24, -1.22, 44.59], [-8.24, -1.22, 42.43], [-8.24, 1.85, 42.46], [-6.76, 3.39, 40.39], [-0.85, 0.31, 40.39], [-8.24, -1.22, 40.4], [-8.23, -1.22, 38.35], [-8.23, 1.85, 38.35], [-6.76, 3.39, 36.27], [-0.85, 0.32, 36.33], [-8.23, -1.22, 36.3], [-8.34, -1.2, 34.27], [-8.25, 1.85, 34.44], [-3.8, 0.31, 44.31], [-6.76, 0.32, 44.31], [-5.28, 1.85, 44.59], [-5.28, 1.85, 42.43], [-5.28, -1.22, 42.46], [-3.8, 0.32, 40.39], [-6.76, 0.31, 40.39], [-5.28, 1.85, 40.4], [-5.28, 1.85, 38.32], [-5.28, -1.22, 38.34], [-3.81, 0.31, 36.27], [-6.76, 0.31, 36.27], [-5.28, 1.86, 36.25], [-5.28, 1.87, 34.21], [-5.28, -1.23, 34.4], [-0.85, 3.38, 44.31], [-3.81, 3.39, 44.31], [-2.33, 4.92, 44.59], [-2.33, 4.92, 42.43], [-2.33, 1.85, 42.46], [-0.85, 3.39, 40.39], [-3.8, 3.39, 40.39], [-2.33, 4.92, 40.4], [-2.34, 4.92, 38.35], [-2.33, 1.85, 38.35], [-0.85, 3.39, 36.33], [-3.8, 3.39, 36.27], [-2.33, 4.93, 36.3], [-2.23, 4.93, 34.27], [-2.32, 1.85, 34.45]], "largest_force_eV_per_A": 0.062}, "run_times": ["structure search with the learned potential PET-MAD and D3 (105 atoms): 152 s on 16 vCPUs (AMD EPYC).", "r²SCAN+rVV10 potentials and edges of a bulk crystal in our DFT code (6 atoms): 4 s on 16 vCPUs (AMD EPYC).", "HSE06 band edges of a bulk crystal in our DFT code (6 atoms): 31 s on 16 vCPUs (Intel Xeon).", "r²SCAN+rVV10 relaxation of a slab in our DFT code, 5 runs (45 to 105 atoms): 58 to 356 s each on 16 vCPUs (AMD EPYC, Intel Xeon).", "r²SCAN+rVV10 single point of a slab in our DFT code, 5 runs (45 to 105 atoms): 29 to 685 s each on 16 vCPUs (AMD EPYC, Intel Xeon)."]}